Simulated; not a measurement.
{"formula": "La5AuGa4Al15", "space_group": "I4mm", "property": "plasma frequency and Fermi velocity", "method": {"name": "r²SCAN", "program": "The DFT code and BoltzTraP2 26.3.1", "known_error": "In our tests on 28 metals, its plasma frequencies missed the measured ones by 13% in the median and were mostly too high, most of all in the magnets Fe and FeSn, at 1.7 and 2.6 times the measured."}, "notes": ["BoltzTraP2 interpolated the bands from 15392 irreducible k-points. The sums over the Fermi surface are at 300 K, without spin–orbit coupling. The plasma frequency is Drude's, unscreened. All electrons are taken to have one mean free path λ, which isn't calculated. Correlations that make electrons heavier are left out."], "values": {"plasma_frequency_eV": 3.07, "rms_fermi_velocity_1e5_m_per_s": 3.65, "resistivity_times_mean_free_path_1e-16_ohm_m2": 21.8, "lowest_plasma_frequency_eV": 2.81, "highest_plasma_frequency_eV": 3.18, "resistivity_times_mean_free_path_along_best_axis_1e-16_ohm_m2": 21.1, "resistivity_times_mean_free_path_along_worst_axis_1e-16_ohm_m2": 23.6}, "structure": {"cell": {"a": 4.325, "c": 55.41}, "sites": [["La", "2a", 0, 0, 0], ["La", "2a", 0, 0, 0.1988], ["La", "2a", 0, 0, 0.3994], ["La", "2a", 0, 0, 0.6007], ["La", "2a", 0, 0, 0.7991], ["Au", "2a", 0, 0, 0.0755], ["Ga", "2a", 0, 0, 0.2764], ["Ga", "2a", 0, 0, 0.477], ["Ga", "2a", 0, 0, 0.6762], ["Ga", "2a", 0, 0, 0.877], ["Al", "2a", 0, 0, 0.1209], ["Al", "2a", 0, 0, 0.3224], ["Al", "2a", 0, 0, 0.5222], ["Al", "2a", 0, 0, 0.7219], ["Al", "2a", 0, 0, 0.9227], ["Al", "4b", 0, 0.5, 0.0503], ["Al", "4b", 0, 0.5, 0.1493], ["Al", "4b", 0, 0.5, 0.2492], ["Al", "4b", 0, 0.5, 0.3499], ["Al", "4b", 0, 0.5, 0.4502]], "relaxed_in": "r²SCAN", "starting_structure": "a guess, made by putting other elements into another crystal's structure, and relaxing or resizing it with learned potentials"}, "ground_state": {"method": "r²SCAN", "program": "dft", "energy_above_hull_meV_per_atom": 2, "magnetic_order": "none"}, "notes_on_the_results": {"notes": ["The plasma frequency is 3.18 eV in the ab plane and 2.81 along c, with a root mean square of 3.07. On their own k-mesh, these sums have 0.56 states per eV and atom at the Fermi level.", "The resistivity times λ is 21.1 × 10⁻¹⁶ Ω m² in the ab plane and 23.6 along c, with a harmonic mean of 21.8."]}, "run_times": {"this_property": ["r²SCAN single point with band energies, 36 runs (25 atoms, 81 k-points): from 24 s (bands at 28 k-points) to 4.4 min (bands at 962 k-points) on 16 vCPUs (AMD EPYC), summing to 1.8 h.", "BoltzTraP2, band interpolation and Boltzmann transport, 6 runs (25 atoms, 14 bands): from 2 s (28 irreducible k-points) to 33 s (2,040 irreducible k-points) on 4 vCPUs (AMD EPYC), summing to 57 s.", "BoltzTraP2, band interpolation and Boltzmann transport, 2 runs (25 atoms, 14 bands): 4.8 min (5,724 irreducible k-points) and 23 min (15,392 irreducible k-points) on 32 vCPUs (AMD EPYC).", "Together these used 43 vCPU-hours."]}}